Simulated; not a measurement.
{"material": "amorphous Si₇₄Ta₂₆ oxynitride with 14% N", "family": "silicate, aluminate and oxynitride glasses", "design": {"Al": 0, "Mg": 0, "Sr": 0, "La": 0, "Y": 0, "Sc": 0, "Ta": 26, "Ti": 0, "nitrogen": 14}, "nominal_atomic_percent": {"Si": 24.74, "Ta": 8.69, "O": 57.24, "N": 9.32}, "method": "One small cell of this glass, which a learned potential quenched from the melt. r²SCAN in the DFT code relaxed the atoms without spin, in a cell whose volume the potential had set, and HSE06 was run on the result. A gap lies between a cell's highest filled and lowest empty levels at Γ, so tail and defect states count. The formation energy is from the elements' crystals and O₂ and N₂ molecules, with no correction. The quench is many orders of magnitude faster than any real melt's, and the glass has no hydrogen or pores, so a deposited film may be denser or lighter. This composition may crystallise, unmix or lose nitrogen when it is really melted.", "check_against_measurements": "None of these values has been checked against measurements.", "atoms_in_the_cell": {"N": 7, "O": 45, "Si": 19, "Ta": 7}, "shows_crystalline_order": false, "formation_energy_ev_per_atom": -2.609, "r2scan_gap_ev": 3.214, "hse06_gap_ev": 4.145, "relaxation": {"converged": true, "steps": 13, "energy_change_ev": -0.278, "largest_force_left_ev_per_angstrom": 0.035}, "structure_from_the_learned_potential": {"cubic_cell_side_angstrom": 10.557, "positions_angstrom": {"N": [[9.364, 9.757, 6.227], [2.262, 0.711, 0.907], [7.669, 8.236, 8.12], [4.341, 1.234, 10.147], [8.321, 1.495, 0.229], [5.228, 8.485, 0.858], [1.893, 8.787, 2.892]], "O": [[3.255, 2.937, 4.695], [0.177, 0.591, 3.794], [7.392, 7.375, 2.899], [5.222, 4.877, 0.482], [7.826, 9.486, 0.631], [10.213, 4.673, 7.502], [1.991, 0.968, 8.655], [10.15, 3.887, 4.857], [9.216, 3.103, 2.395], [10.302, 10.196, 1.1], [3.123, 6.755, 4.331], [4.385, 4.967, 5.801], [2.98, 0.811, 3.292], [3.382, 6.895, 10.025], [5.96, 9.391, 6.351], [3.08, 9.386, 9.768], [3.199, 2.932, 7.3], [5.626, 9.401, 3.617], [7.684, 4.197, 0.585], [5.059, 8.313, 8.635], [7.737, 6.048, 6.576], [0.727, 6.385, 0.068], [4.816, 5.251, 3.114], [2.393, 0.796, 6.0], [10.051, 3.6, 10.428], [2.785, 5.153, 1.318], [4.864, 0.829, 5.1], [1.765, 4.678, 5.975], [5.89, 0.673, 1.533], [8.122, 10.012, 3.349], [6.282, 2.987, 9.437], [10.25, 7.919, 7.532], [6.49, 0.037, 8.663], [9.364, 7.337, 4.907], [5.807, 6.869, 4.906], [4.183, 3.037, 1.983], [0.613, 2.417, 6.867], [9.009, 6.184, 9.142], [6.608, 5.618, 8.959], [8.32, 2.077, 4.689], [3.591, 9.097, 5.162], [9.429, 10.086, 9.139], [7.847, 4.695, 4.04], [1.916, 4.785, 9.273], [1.211, 8.249, 5.416]], "Si": [[3.19, 3.926, 5.995], [2.453, 8.228, 4.37], [2.279, 5.854, 10.49], [9.139, 9.097, 7.893], [2.85, 0.4, 9.89], [6.238, 9.124, 7.928], [7.742, 6.498, 8.15], [4.26, 4.655, 1.74], [0.363, 3.927, 6.278], [6.459, 4.482, 10.098], [9.029, 10.468, 0.141], [2.042, 1.757, 7.267], [8.817, 3.037, 0.802], [4.247, 8.261, 10.065], [4.507, 5.988, 4.528], [8.882, 3.434, 3.955], [3.352, 1.331, 4.801], [10.268, 8.248, 5.918], [5.053, 9.748, 5.068]], "Ta": [[9.065, 0.315, 4.597], [7.659, 6.462, 4.639], [6.312, 1.216, 10.106], [10.527, 5.078, 9.368], [4.051, 1.264, 1.602], [1.199, 10.363, 2.321], [6.606, 8.914, 2.045]]}}, "structure_relaxed_by_dft": {"cubic_cell_side_angstrom": 10.557, "positions_angstrom": {"N": [[9.325, 9.769, 6.249], [2.306, 0.701, 0.959], [7.649, 8.227, 8.138], [4.426, 1.054, 10.289], [8.425, 1.546, 0.206], [5.203, 8.581, 0.849], [1.882, 8.792, 2.871]], "O": [[3.206, 2.899, 4.721], [0.162, 0.567, 3.863], [7.349, 7.454, 2.868], [5.26, 4.835, 0.474], [7.72, 9.677, 0.488], [10.221, 4.69, 7.518], [2.022, 1.046, 8.734], [10.136, 3.899, 4.883], [9.272, 3.136, 2.39], [10.286, 10.143, 1.133], [3.083, 6.738, 4.269], [4.367, 4.961, 5.753], [2.916, 0.765, 3.355], [3.456, 6.883, 10.081], [5.949, 9.364, 6.336], [3.004, 9.366, 9.74], [3.217, 2.942, 7.294], [5.562, 9.421, 3.605], [7.764, 4.228, 0.536], [5.036, 8.335, 8.632], [7.702, 6.094, 6.535], [0.773, 6.414, 0.066], [4.776, 5.211, 3.078], [2.387, 0.772, 6.078], [10.164, 3.654, 10.464], [2.786, 5.061, 1.237], [4.825, 0.81, 5.115], [1.764, 4.689, 5.978], [6.016, 0.693, 1.629], [8.142, 10.035, 3.395], [6.301, 2.861, 9.552], [10.229, 7.893, 7.508], [6.497, 0.047, 8.611], [9.297, 7.39, 4.884], [5.762, 6.867, 4.856], [4.214, 2.97, 1.977], [0.634, 2.429, 6.871], [8.967, 6.176, 9.138], [6.605, 5.509, 8.903], [8.297, 2.124, 4.64], [3.547, 9.079, 5.157], [9.496, 10.055, 9.143], [7.875, 4.756, 3.961], [1.92, 4.86, 9.19], [1.16, 8.214, 5.384]], "Si": [[3.18, 3.923, 5.991], [2.416, 8.212, 4.354], [2.306, 5.849, 10.445], [9.135, 9.08, 7.901], [2.876, 0.398, 9.949], [6.23, 9.122, 7.922], [7.713, 6.47, 8.124], [4.253, 4.582, 1.697], [0.366, 3.941, 6.297], [6.493, 4.405, 10.091], [9.083, 10.508, 0.127], [2.055, 1.777, 7.314], [8.898, 3.08, 0.783], [4.21, 8.301, 10.046], [4.474, 5.973, 4.478], [8.896, 3.478, 3.936], [3.305, 1.298, 4.852], [10.223, 8.262, 5.902], [5.012, 9.734, 5.072]], "Ta": [[9.044, 0.365, 4.637], [7.625, 6.515, 4.571], [6.415, 1.071, 10.189], [10.529, 5.144, 9.379], [4.118, 1.159, 1.718], [1.194, 10.383, 2.352], [6.57, 9.033, 2.017]]}}, "run_times": ["a learned potential's quench at 7 K/ps in LAMMPS, 4 melts to a run, 4 runs (398 to 401 atoms): 3,220 to 4,746 s each on 4 vCPUs (AMD EPYC, Intel Xeon).", "a learned potential's quench of 6 small cells in LAMMPS (78 atoms): 164 s on 4 vCPUs (AMD EPYC).", "r²SCAN relaxation, 6 runs (78 to 80 atoms): 41 to 112 s each on 16 vCPUs (AMD EPYC).", "r²SCAN single point, 6 runs (78 to 80 atoms): 7 to 12 s each on 16 vCPUs (AMD EPYC, Intel Xeon).", "HSE06 single point, 6 runs (78 to 80 atoms): 13 to 27 s each on 16 vCPUs (AMD EPYC, Intel Xeon)."]}